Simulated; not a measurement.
{"material": "P4/nmm LaSF(001) on Pm-3m BaSnO₃(100)", "family": "junctions of semiconductors and insulators", "design": {"substrate": "BaSnO3", "film": "LaSF", "fit": 1}, "method": "One abrupt interface between two stoichiometric slabs in vacuum, at 0 K, with the film strained to the substrate. Indices are on the axes of each space group's standard setting. Each crystal was relaxed beforehand in r²SCAN+rVV10 in VASP. The learned potential PET-MAD ranked its faces and endings, and with D3 chose the arrangement, and but for magnetic metals and some other magnets set the film's thinning and inner displacements and each slab's far face, which DFT holds as they are. r²SCAN+rVV10 in our DFT code (PAW, 480 eV, dipole correction) relaxed up to 6 Å on each side of the interface, and the same atoms of each slab alone, for up to three pairs of endings. The values are those of the pair with the highest work of separation less the cost of its two cuts, which is the potential's less what the bare slabs gain in DFT. Band edges are those of the unstrained bulk crystals in HSE06, plus any spin–orbit shift from r²SCAN in VASP, lined up by the atoms' potentials in each slab's middle, and followed to the interface along any field there.", "check_against_measurements": {"summary": "The valence offsets were compared with published measurements on 103 pairs, whatever face was measured, and the conduction offsets on 40, many of them derived from measured gaps. They were 0.91 and 0.93 eV off (root mean square). Half of the valence offsets were within 0.38 eV, but 19 missed by over 1 eV, and the worst by 3.9 eV. Sorted afterwards, those with a face that is said to be made neutral by a partly filled plane, or with a warning of a field, did no better than predicting no change, and those with a gap of over 6 eV were about 1.2 eV off. The work and the dipole are unchecked. About a fifth of the library was added after this comparison: most of its magnets, ordered alloys and semimetals, every crystal of over 24 atoms, and those with Pr, Nd or a noble gas.", "properties": {"valence offset": {"bar": "missed, with a mean error in a change of 0.92 eV, against a bar of 0.35 and 1.76 for predicting no change", "least_change_taken_as_resolved": "0.95 eV"}, "conduction offset": {"bar": "missed, with a mean error in a change of 0.70 eV, against a bar of 0.35 and 1.42 for predicting no change", "least_change_taken_as_resolved": "0.95 eV"}}}, "warnings": ["Nothing tests how far the two crystals would react in time, or whether this interface could be grown. Other faces, endings or oxygen contents can give very different values."], "substrate": {"formula": "BaSnO3", "space_group": "Pm-3m", "lattice_lengths_A": [4.123, 4.123, 4.123], "face": "(100)", "cells_in_the_ending": 1, "outer_planes_before_relaxing": "SnO₂, BaO at 2.1 Å", "on_the_relaxed_bare_face": "each element's outermost atom lies at a depth of 0.0 Å for O, 0.0 Å for Sn and 2.0 Å for Ba", "hse06_gap_eV": 2.58, "r2scan_rvv10_gap_without_spin_orbit_coupling_eV": 1.63, "spin_orbit_coupling_included": true, "bare_ionisation_energy_eV": 6.92, "bare_electron_affinity_eV": 4.33}, "film": {"formula": "LaSF", "space_group": "P4/nmm", "lattice_lengths_A": [4.039, 4.039, 6.932], "face": "(001)", "cells_in_the_ending": 1, "outer_planes_before_relaxing": "S, La at 0.8 Å, F₂ at 2.4 Å", "on_the_relaxed_bare_face": "each element's outermost atom lies at a depth of 0.0 Å for S, 0.9 Å for La and 2.4 Å for F", "note": "The lattice lengths are the unstrained crystal's, and the bare levels the strained film's.", "hse06_gap_eV": 2.35, "r2scan_rvv10_gap_without_spin_orbit_coupling_eV": 1.82, "spin_orbit_coupling_included": true, "bare_ionisation_energy_eV": 6.92, "bare_electron_affinity_eV": 4.57}, "fit": "1 cell of LaSF(001) on 1 of BaSnO₃(100), with [010] along [010], in 17.0 Å² and 43 atoms; the film is strained by +2.1% and +2.1% in the plane and −2.2% along its normal", "values": {"valence_offset_eV": 0.81, "conduction_offset_eV": 0.58, "work_of_separation_J_per_m2": 1.3, "shortest_distance_across_A": 2.46, "interface_dipole_eV": 0.81, "alignment": "staggered (type II), with the lower conduction edge in BaSnO₃ and the higher valence edge in LaSF"}, "standard_errors": {}, "definitions": {"valence_offset_eV": "The film's valence edge less the substrate's.", "conduction_offset_eV": "The film's conduction edge less the substrate's.", "work_of_separation_J_per_m2": "The energy to part the interface into two relaxed slabs, with the film still strained.", "shortest_distance_across_A": "The shortest distance between an atom of the substrate and one of the film.", "interface_dipole_eV": "How far joining raises the film's levels against the substrate's, from where a common vacuum level puts them."}, "search": ["the learned potential PET-MAD, with D3's dispersion, relaxed 32 placings of 2 pairs of endings, and has a work of separation of 1.45 J/m² for this one", "BaSnO₃ ends, before relaxing and in one cell of its face, in SnO₂, BaO at 2.1 Å", "LaSF ends, before relaxing and in one cell of its face, in S, La at 0.8 Å, F₂ at 2.4 Å"], "other_endings": ["in the same DFT with BaSnO₃ ending in BaO, SnO₂ at 2.1 Å, which ranks 0.60 J/m² behind: valence offset −0.04 eV, conduction offset −0.27 eV, dipole +1.96 eV and work of separation 0.71 J/m², with a bare ionisation energy of 4.93 eV for BaSnO₃ and S–Ba nearest across (its joined cell's furthest atom, of Ba, moved 0.22 Å)"], "bonding": "shortest distance across 2.46 Å (S–Sn, the film's atom first); contacts within 1.17 times their covalent radii and 0.7 Å of both atoms' shortest: S–Sn 5.9 per nm² at 2.46 Å", "structure": {"cell_A": [[4.123, 0.0, 0.0], [0.0, 4.123, 0.0], [0.0, 0.0, 53.76]], "symbols": "Ba O Sn O O Ba O Sn O O Ba O Sn O O Ba O Sn O O Ba O Sn O O S La F F La S S La F F La S S La F F La S", "substrate_atoms": 25, "positions_from_the_learned_potential_A": [[0.0, 4.12, 7.58], [2.06, 2.06, 7.45], [2.06, 2.06, 9.49], [0.0, 2.06, 9.51], [2.06, 4.12, 9.51], [4.12, 4.12, 11.59], [2.06, 2.06, 11.56], [2.06, 2.06, 13.63], [0.0, 2.06, 13.63], [2.06, 0.0, 13.63], [0.0, 0.0, 15.69], [2.06, 2.06, 15.69], [2.06, 2.06, 17.75], [0.0, 2.06, 17.75], [2.06, 0.0, 17.75], [0.0, 0.0, 19.81], [2.06, 2.06, 19.81], [2.06, 2.06, 21.86], [0.0, 2.06, 21.91], [2.07, 0.0, 21.91], [0.0, 4.12, 23.94], [2.06, 2.07, 23.94], [2.06, 2.06, 25.96], [0.0, 2.07, 26.11], [2.06, 0.0, 26.11], [4.11, 0.02, 46.31], [2.05, 2.08, 45.45], [4.11, 2.08, 43.87], [2.05, 0.01, 43.87], [4.12, 0.01, 42.31], [2.05, 2.08, 41.52], [4.11, 0.02, 39.42], [2.05, 2.08, 38.64], [4.11, 2.08, 37.09], [2.05, 0.01, 37.08], [4.11, 0.02, 35.53], [2.05, 2.08, 34.74], [4.11, 0.02, 32.64], [2.06, 2.07, 31.82], [4.12, 2.07, 30.32], [2.05, 0.01, 30.32], [0.01, 0.0, 28.55], [2.06, 2.07, 28.4]], "relaxed_positions_A": [[0.0, 4.12, 7.58], [2.06, 2.06, 7.45], [2.06, 2.06, 9.49], [0.0, 2.06, 9.51], [2.06, 4.12, 9.51], [4.12, 4.12, 11.59], [2.06, 2.06, 11.56], [2.06, 2.06, 13.63], [0.0, 2.06, 13.63], [2.06, 0.0, 13.63], [0.0, 0.0, 15.69], [2.06, 2.06, 15.69], [2.06, 2.06, 17.75], [0.0, 2.06, 17.75], [2.06, 0.0, 17.75], [0.0, 0.0, 19.81], [2.06, 2.06, 19.81], [2.06, 2.06, 21.86], [0.0, 2.06, 21.87], [2.06, 0.0, 21.87], [-0.0, 4.12, 23.97], [2.06, 2.06, 23.92], [2.06, 2.06, 25.95], [-0.0, 2.06, 26.03], [2.06, 0.0, 26.03], [4.11, 0.01, 46.45], [2.06, 2.07, 45.59], [4.12, 2.07, 44.02], [2.06, 0.0, 44.02], [4.12, 0.0, 42.45], [2.06, 2.07, 41.67], [4.12, 0.01, 39.57], [2.06, 2.07, 38.78], [4.12, 2.07, 37.23], [2.06, 0.01, 37.23], [4.12, 0.01, 35.67], [2.06, 2.07, 34.89], [4.12, 0.01, 32.79], [2.06, 2.07, 32.01], [4.12, 2.07, 30.44], [2.06, 0.0, 30.44], [0.0, 0.0, 28.79], [2.06, 2.06, 28.41]], "largest_force_eV_per_A": 0.046}, "run_times": ["structure search with the learned potential PET-MAD and D3 (43 atoms): 162 s on 16 vCPUs (AMD EPYC).", "r²SCAN+rVV10 potentials and edges of a bulk crystal in our DFT code, 2 runs (5 to 6 atoms): 8 to 9 s each on 16 vCPUs (AMD EPYC, Intel Xeon).", "HSE06 band edges of a bulk crystal in our DFT code, 2 runs (5 to 6 atoms): 6 to 19 s each on 16 vCPUs (AMD EPYC, Intel Xeon).", "r²SCAN+rVV10 relaxation of a slab in our DFT code, 5 runs (18 to 43 atoms): 25 to 156 s each on 16 vCPUs (AMD EPYC).", "r²SCAN+rVV10 single point of a slab in our DFT code, 5 runs (18 to 43 atoms): 10 to 38 s each on 16 vCPUs (AMD EPYC)."]}